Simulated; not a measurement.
{"reaction": "Zr(N(CH3)2)4 + SiH4 → Zr(N(CH3)2)3(SiH3) + HN(CH3)2", "what": "Silylation in the gas: the SiH3 of SiH4 takes the place of N(CH3)2 on Zr, and that leaves with its H.", "about": "One reaction of two uncharged molecules in the gas. The first is a precursor for atomic layer or chemical vapour deposition, a fragment of one or the product of its earlier exchanges, and the other a co-reactant, etchant, by-product or radical that it may meet. Such reactions run where doses overlap, and are only analogues of those on a surface. The reaction was listed by rule, so the same pair may react faster in another way, and its molecules may never have been made. Each is taken as a monomer, though some, such as BH3 and many of Al's, dimerise. Formulas show which atoms are joined, and no multiple bonds.", "method": {"program": "PySCF 2.15.1, in Gaussian basis sets with density fitting. Elements beyond Kr have scalar-relativistic core potentials, and lighter ones no relativity.", "search": "The learned potential OrbMol-v2 searched each molecule's shapes, conformers and spins. It sought the path from random guesses with the bonds half made, and by drawing the free molecules together, and followed each saddle down on both sides. Isomers of one complex are taken to interconvert freely.", "structures": "The lowest few forms of each molecule and the lowest path's saddles were relaxed in ωB97X-D3(BJ), in def2-TZVP with def2-SVP on C and H. So were that path's intermediates, and the reactants' complex and the deepest one where the potential binds them by over 34 kJ/mol, in one whole spin. That functional also gave the harmonic vibrations (by finite differences), the dipoles, the Mayer bond orders and the Hirshfeld charges, whose free atoms are spherical, spin-restricted Hartree–Fock ones.", "energies": "Single points on those structures in def2-TZVPD, with no counterpoise correction. ωB97M-V is the main method, and each molecule has the spin that is lowest in it. Open shells are unrestricted, and so is a singlet saddle, pair's complex or molecule with a partly filled d shell, where ωB97X-D3(BJ) finds that lower. Those states were tested for stability only in that functional, from which the others start. The d⁰ molecules of Cr, Ru and Os were tested too, unless a doubt says otherwise, but are taken as open shells only where all four functionals prefer that by 8 kJ/mol or more, since exact exchange favours it. Other singlet molecules are restricted and untested. r²SCAN has no exact exchange, and usually puts barriers too low. Spin–orbit coupling is left out, but for the levels of free O, OH and halogen atoms, which are from separate first-order PBE0 runs in our DFT code.", "thermal_terms": "Ideal gases at 1 bar, of rigid rotors with unscaled harmonic vibrations, each in one conformer. The entropy of modes under about 100 cm⁻¹ is damped by Grimme's formula. All the methods share these terms.", "rates": "Transition-state theory from the free reactants over each saddle, with Eckart's tunnelling. That is in series with their meeting, as hard spheres 5 Å across, and with the products' parting, by detailed balance with such a meeting (or for a single product, with its falling apart at kT/h). They're forward rates, in the limit of high pressure, with any complex in a steady state. An error of 10 kJ/mol changes one eightfold at 300 °C. The shared entropies' error can be tenfold too, and isn't in the spread."}, "known_errors": ["Against measurements on small molecules, ωB97M-V missed three of our five marks. Its reaction enthalpies are off by 7 kJ/mol on average (8%) in 27 cases with no transition metal, which passed, and by 20 (24%) in 14 with one, which missed. Its 16 rates of abstraction are off threefold on average, which passed. Its 12 other rates are off twentyfold, and their changes between like cases by 106%, which missed. The worst are its only two of transition metals: Ti(NMe2)4 with NH3 is ten million times too slow, for no known reason, and Fe(CO)4 with H2, which changes spin, 20,000 times too fast. Its 20 activation energies are off by 7 kJ/mol (42%), which missed. In that order CCSD(T), which lacks that Ti case, is off by 6%, 16%, elevenfold, eightfold and 21%. Four more cases have no calculated rate. Nearly all the rates are of silanes and germanes, and none is of Mo, W, Ru, Rh or Ir, nor of an exchange between centres, a silylation, an addition to an oxo or a transfer of O.", "In 47 random cases with a rate, most of them small, a separate search from other random starts gave one over ten times higher in 1 (2%), by 300,000 times, and over ten times lower in 2.", "DFT refines only the potential's lowest saddle for a stage, unless that fails. "], "molecules": {"Zr(N(CH3)2)4": {"spin": "singlet", "reacting_bonds": ["Zr–N 2.05 Å, order 0.90"], "charges_e": ["Zr +0.67"], "dipole_D": 0.02, "symmetry_number": 2}, "SiH4": {"spin": "singlet", "reacting_bonds": ["H–Si 1.48 Å, order 0.96"], "dipole_D": 0.0, "symmetry_number": 12}, "Zr(N(CH3)2)3(SiH3)": {"spin": "singlet", "reacting_bonds": ["Zr–Si 2.74 Å, order 0.88"], "charges_e": ["Zr +0.56"], "dipole_D": 4.05, "symmetry_number": 3}, "HN(CH3)2": {"spin": "singlet", "reacting_bonds": ["H–N 1.01 Å, order 0.98"], "dipole_D": 1.07, "symmetry_number": 1}}, "reaction_enthalpy_at_298_K_kJ_mol": {"ωB97M-V": 81.2, "PW6B95-D3(BJ)": 73.3, "PBE0-D3(BJ)": 68.8, "r²SCAN-D4": 78.8, "range": "12.4 kJ/mol, 16% of their mean size", "signs": "agree"}, "of_which_zero_point_kJ_mol": 13.9, "reaction_entropy_at_298_K_J_mol_K": 22.6, "ωB97M-V_reaction_free_energy_at_1_bar_kJ_mol": {"100 °C": 72.1, "200 °C": 68.9, "300 °C": 65.5, "400 °C": 62.0}, "paths": [{"whole_spin": "singlet", "tries": 176, "path": "The lowest found. A lower one may exist.", "stages": [{"saddle_between": "the reactants' complex and the products' complex, by descents in DFT", "imaginary_mode_cm-1": "1367i", "enthalpy_over_the_free_reactants_at_298_K_kJ_mol": {"ωB97M-V": 108.4, "PW6B95-D3(BJ)": 99.3, "PBE0-D3(BJ)": 85.4, "r²SCAN-D4": 90.1, "range": "23.0 kJ/mol, 24% of their mean size", "signs": "agree"}, "of_which_zero_point_kJ_mol": 1.7, "entropy_at_298_K_J_mol_K": -142.1, "parting": ["Zr–N 2.20 Å, order 0.50", "H–Si 1.85 Å, order 0.53"], "forming": ["Zr–Si 3.04 Å, order 0.40", "H–N 1.36 Å, order 0.30"], "other_bonds_between_the_two": ["Zr–H 2.18 Å, order 0.17"], "charge_on_the_first_reactants_atoms_e": 0.16, "structure_Å": "Zr 0.00 0.00 0.00; C 0.88 1.32 2.78; H 0.03 0.74 3.16; H 1.79 1.02 3.35; H 0.70 2.39 3.02; N 1.04 1.11 1.36; C 2.14 1.87 0.80; H 3.12 1.58 1.22; H 2.01 2.96 0.97; H 2.20 1.73 -0.30; C -1.11 1.22 -2.61; H -2.19 1.37 -2.80; H -0.56 1.91 -3.27; H -0.86 0.19 -2.92; N -0.78 1.44 -1.21; C -1.05 2.81 -0.79; H -0.77 2.94 0.26; H -0.47 3.54 -1.39; H -2.12 3.07 -0.90; C 2.37 -2.21 -0.32; H 2.81 -2.89 -1.07; H 1.68 -2.81 0.30; H 3.18 -1.83 0.32; N 1.63 -1.14 -0.96; C 2.33 -0.51 -2.07; H 1.69 0.26 -2.53; H 2.59 -1.25 -2.85; H 3.26 -0.02 -1.74; C -0.76 -1.86 2.12; H 0.33 -1.95 1.93; H -0.87 -1.65 3.19; H -1.20 -2.86 1.91; N -1.33 -0.83 1.29; C -2.75 -0.62 1.49; H -3.11 0.18 0.82; H -2.97 -0.32 2.53; H -3.33 -1.54 1.27; Si -1.30 -2.28 -1.54; H -1.62 -3.41 -0.61; H 0.43 -1.66 -1.35; H -2.51 -1.39 -1.51; H -1.31 -2.88 -2.91"}], "lowest_complexes_found": [{"what": "the products' complex", "enthalpy_over_the_free_reactants_at_298_K_kJ_mol": {"ωB97M-V": 14.4, "PW6B95-D3(BJ)": 10.5, "PBE0-D3(BJ)": 5.7, "r²SCAN-D4": 19.3, "range": "13.6 kJ/mol, 109% of their mean size", "signs": "agree"}, "entropy_at_298_K_J_mol_K": -145.1, "parting": ["Zr–N 2.50 Å, order 0.27", "H–Si 3.14 Å, order 0.00"], "forming": ["Zr–Si 2.76 Å, order 0.86", "H–N 1.02 Å, order 0.94"], "charge_on_the_first_reactants_atoms_e": 0.16}]}], "rates": {"°C": [100, 200, 300, 400], "log10_rate_constant_cm3_per_molecule_and_s": {"ωB97M-V": [-28.4, -25.2, -23.0, -21.4], "PW6B95-D3(BJ)": [-27.2, -24.2, -22.2, -20.7], "PBE0-D3(BJ)": [-25.3, -22.7, -20.9, -19.6], "r²SCAN-D4": [-26.0, -23.2, -21.4, -20.0], "range": [3.1, 2.5, 2.1, 1.8]}, "ωB97M-V_log10_chance_per_collision": [-19.1, -15.9, -13.7, -12.2], "ωB97M-V_limited_at_300_°C_by": "a saddle", "ωB97M-V_tunnelling_factor_at_the_highest_saddle": [3.4, 2.1, 1.7, 1.4]}, "run_times": ["search over shapes, conformers and spins, with the learned potential OrbMol-v2, 2 runs (32 to 37 atoms): 170 to 177 s each on 16 vCPUs (AMD EPYC).", "ωB97X-D3(BJ) relaxations and vibrations, and single points in four functionals, in PySCF, 2 runs (32 to 37 atoms): 3,663 to 5,723 s each on 16 vCPUs (AMD EPYC).", "search over shapes, conformers and spins, with the learned potential OrbMol-v2, 2 runs (5 to 10 atoms): 13 to 25 s each on 4 vCPUs (AMD EPYC, Intel Xeon).", "ωB97X-D3(BJ) relaxations and vibrations, and single points in four functionals, in PySCF, 2 runs (5 to 10 atoms): 24 to 95 s each on 4 vCPUs (AMD EPYC).", "search for a reaction's path, with the learned potential OrbMol-v2, 2 runs (42 atoms): 2,535 to 3,275 s each on 16 vCPUs (AMD EPYC).", "ωB97X-D3(BJ) saddle search and vibrations, and single points in four functionals, in PySCF (42 atoms): 15,971 s on 32 vCPUs (Intel Xeon).", "ωB97X-D3(BJ) relaxation of a complex, its vibrations, and single points in four functionals, in PySCF (42 atoms): 5,551 s on 32 vCPUs (AMD EPYC)."]}